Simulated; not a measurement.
{"subject": "Diffusion of B in place of Si, with one Si vacancy, along the Σ5 (310)[001] symmetric tilt boundary of CoSi2 (fluorite)", "series": ["Vacancies, alone or with a guest, diffusing along the Σ5 (310)[001] symmetric tilt boundary of CoSi2 (fluorite), in which the moving element changes", "Diffusion of B in place of Si, with one Si vacancy, along grain boundaries of CoSi2 (fluorite), in which the boundary changes"], "method": "Plane-wave PAW r²SCAN, at a cutoff of 510 eV, with no spin–orbit coupling, zero-point energy, tunnelling or entropy. The periodic cell has 174 sites and one defect, 8.4 Å from its images. Its size is fixed, as are the atoms at its second boundary, 12.4 Å away. The perfect crystal's cell has 96 sites, and meshes that are about as dense. The perfect crystal's lowest form was also relaxed in r²SCAN in a cell of 324 sites. That changes its lowest energy by -0.14 eV in r²SCAN, and the segregation energies count from there. PBEsol and RPBE take r²SCAN's change. The perfect crystal's barriers are still the smaller cell's. A learned potential proposed the defect's forms and the hops between them, some of several atoms at once, within about 4.5 Å of the boundary. An optimiser of ours then relaxed on r²SCAN's forces the forms that might be lowest, and the forms and saddles of the lowest routes, aiming at 0.03 eV/Å, on 4 k-points and with a Gaussian smearing of 0.25 eV. Those runs had no spin. It passed by those of the host's hops that the potential, corrected by the case's DFT results, put about 0.3 eV or more under their route's top. For some lesser hop it found only a path that stays under the route's top, and no saddle. Hops in which atoms pass from site to site in a ring round the cell, or that take an antisite about half its width from the rest of the defect, were left out. Each relaxed hop was traced from end to end, in steps that move no atom by more than about 1 Å, so a short one may have no points but its ends and its top. No frequencies were calculated. Each energy is a single point on 26 k-points, with a search for lower electronic states, extrapolated from a smearing of 0.15 eV. There the program solves a few k-points and interpolates to the rest, and the search's trials take a coarser mesh. The other methods are such single points on r²SCAN's deciding structures, on 26 k-points, scaled to their own volume of CoSi2: PBEsol (390 eV, lengths × 0.9993) and RPBE (390 eV, lengths × 1.0144). Lengths, charges and moments are r²SCAN's. A route is a chain of hops that carries B on without end, at least partly along the named direction, and its migration barrier is its highest point over that defect's lowest form. A guest and its vacancy or extra atom travel together, within about half the cell's width, so routes on which they part are left out. Of the host's atoms only Si was sent from site to site, so forms and routes with antisites weren't sought, though any that turned up count. They could raise or lower the barrier. Each migration barrier counts from the lowest state in its own cell, so where the boundary binds the mover it can have a higher one than the crystal and still carry more.", "known_errors": "In random cases without a gap, a second search, twice as hard and on another potential, changed the easiest direction's value by 0.03 eV on average (2% of the mean value), and by over 0.1 eV in 4 of 32, and the other direction's by 0.02 eV on average (1% of the mean value), and by over 0.1 eV in 3 of 32. In tests, mostly of metals' grain boundaries, a new search in a cell of about twice the area changed the easiest direction's value by 0.15 eV on average (8% of the mean value), and by over 0.1 eV in 7 of 12, and the other direction's by 0.13 eV on average (6% of the mean value), and by over 0.1 eV in 3 of 11. One ordered boundary or interface at 0 K isn't a real one, which is more disordered and has many routes. ", "lab_check": "Too few measurements could be compared to pass or fail our migration barriers in conducting compounds. The mean error of r²SCAN was 1.56 eV for 3 loosely measured activation energies of guests in films of TiN (205% of their size, with all of ours too high). Such measurements disagree widely, and a film may have open gaps between its grains.", "clean_boundary": {"method": "r²SCAN", "crystal": "fluorite", "sigma": 5, "disorientation_deg": 36.87, "energy_J_m2": 1.29, "excess_volume_A": 0.22, "roomiest_hole_radius_A": 2.49, "roomiest_hole_radius_in_the_bulk_A": 2.3, "repeat_in_coincidence_cells": 2, "found_by": "A search of 6,984 trials on interatomic potentials, ranked by the learned PET-MAD, varied the grains' slide, the boundary's number of atoms and its repeat, at the crystal's composition. r²SCAN relaxed the lowest candidates, and this is the lowest of those that ended soundly, or the simplest that ties with it. Another form lies within 3% of its energy."}, "doubts": ["At the boundary a lone Si vacancy's lowest form has antisites in r²SCAN. Those weren't sought systematically beside the guest, so the pair may be only metastable, and its values don't compare with that vacancy's."], "in_the_perfect_crystal": [{"defect": "B in place of Si, with one Si vacancy", "searched": {"PET-MAD": {"starts": 109, "forms": 23, "paths": 310}, "r²SCAN": {"forms": 7, "paths": 3, "further_tops_looked_at": 8}}, "forms": [{"form": "A", "B": {"neighbours_A": {"Co": [2.0, 2.1, 2.11, 2.15], "Si": [2.29, 2.29, 2.46]}, "next_atom_beyond_those_A": 3.11, "Voronoi_volume_A3": 11.1, "from_the_nearest_Si_site_A": 0.45, "Bader_charge_e": -0.33}, "emptiest_Si_site_before_it_was_emptied": {"neighbours_A": {"Co": [2.3, 2.3, 2.3, 2.3], "Si": [2.66, 2.66, 2.66, 2.66, 2.66, 2.66]}, "next_atom_beyond_those_A": 3.76, "Voronoi_volume_A3": 13.5}, "nearest_atom_to_that_site_now_A": 2.06, "B_to_that_A": 2.83, "over_the_lowest_form_eV": {"r²SCAN": 0.0}}, {"form": "B", "B": {"neighbours_A": {"Co": [2.06, 2.12, 2.12, 2.12], "Si": [2.25, 2.25, 2.25]}, "next_atom_beyond_those_A": 3.23, "Voronoi_volume_A3": 10.7, "from_the_nearest_Si_site_A": 0.71, "Bader_charge_e": -0.41}, "emptiest_Si_site_before_it_was_emptied": {"neighbours_A": {"Co": [2.3, 2.3, 2.3, 2.3], "Si": [2.66, 2.66, 2.66, 2.66, 2.66, 2.66]}, "next_atom_beyond_those_A": 3.76, "Voronoi_volume_A3": 13.5}, "nearest_atom_to_that_site_now_A": 1.83, "B_to_that_A": 3.89, "over_the_lowest_form_eV": {"r²SCAN": 0.1}}], "main_hops": [{"hop": 1, "between_forms": ["one that isn't listed", "one that isn't listed"], "atoms_that_move_A": [["Si", 2.62]], "Si_at_the_top": {"neighbours_A": {"Co": [2.16, 2.17]}, "next_atom_beyond_those_A": 2.52, "Voronoi_volume_A3": 15.8, "Bader_charge_e": 0.56}, "top_over_the_lowest_form_eV": {"r²SCAN": 1.41}}, {"hop": 2, "between_forms": ["A", "A"], "atoms_that_move_A": [["B", 3.06]], "B_at_the_top": {"neighbours_A": {"Co": [1.84, 1.84]}, "next_atom_beyond_those_A": 2.99, "Voronoi_volume_A3": 15.1, "Bader_charge_e": 0.13}, "top_over_its_two_ends_eV": {"r²SCAN": [1.41, 1.41]}, "top_over_the_lowest_form_eV": {"r²SCAN": 1.41}}], "lowest_route_in_any_direction": {"hops_in_a_repeat": 10, "repeat_A": 3.76, "highest_hop": 2, "migration_barrier_eV": {"r²SCAN": 1.41, "PBEsol": 1.5, "RPBE": 1.35}}}], "at_the_boundary": [{"defect": "B in place of Si, with one Si vacancy", "searched": {"PET-MAD": {"starts": 685, "forms": 514, "paths": 586}, "r²SCAN": {"forms": 37, "paths": 19, "further_tops_looked_at": 45}}, "forms": [{"form": "A", "B": {"height_A": 0.0, "neighbours_A": {"Co": [1.97, 1.98, 2.02], "Si": [2.08, 2.09]}, "next_atom_beyond_those_A": 2.93, "Voronoi_volume_A3": 12.8, "from_the_nearest_Si_site_A": 0.81, "Bader_charge_e": -0.78}, "emptiest_Si_site_before_it_was_emptied": {"height_A": 0.96, "neighbours_A": {"Co": [2.18], "Si": [2.39, 2.44, 2.46, 2.51, 2.67, 2.7]}, "next_atom_beyond_those_A": 3.3, "Voronoi_volume_A3": 15.0}, "nearest_atom_to_that_site_now_A": 2.04, "B_to_that_A": 4.23, "over_the_lowest_form_eV": {"r²SCAN": 0.0}}, {"form": "B", "B": {"height_A": 0.02, "neighbours_A": {"Co": [1.96, 1.97, 1.98], "Si": [2.08, 2.1]}, "next_atom_beyond_those_A": 2.9, "Voronoi_volume_A3": 13.0, "from_the_nearest_Si_site_A": 0.84, "Bader_charge_e": -0.78}, "emptiest_Si_site_before_it_was_emptied": {"height_A": 1.23, "neighbours_A": {"Co": [2.22, 2.29, 2.37], "Si": [2.41, 2.53, 2.54, 2.58, 2.62, 2.8]}, "next_atom_beyond_those_A": 3.51, "Voronoi_volume_A3": 13.5}, "nearest_atom_to_that_site_now_A": 2.19, "B_to_that_A": 3.33, "over_the_lowest_form_eV": {"r²SCAN": 0.85}}, {"form": "C", "B": {"height_A": 1.28, "neighbours_A": {"Co": [2.11, 2.21, 2.25], "Si": [2.22, 2.29, 2.51, 2.53, 2.56, 2.77]}, "next_atom_beyond_those_A": 3.43, "Voronoi_volume_A3": 11.7, "from_the_nearest_Si_site_A": 0.1, "Bader_charge_e": -0.38}, "emptiest_Si_site_before_it_was_emptied": {"height_A": 0.02, "neighbours_A": {"Co": [2.24, 2.26, 2.27], "Si": [2.42, 2.46, 2.46, 2.66]}, "next_atom_beyond_those_A": 2.93, "Voronoi_volume_A3": 13.5}, "nearest_atom_to_that_site_now_A": 2.18, "B_to_that_A": 3.87, "over_the_lowest_form_eV": {"r²SCAN": 1.0}}, {"form": "D", "B": {"height_A": 1.16, "neighbours_A": {"Co": [2.13], "Si": [2.17, 2.18, 2.18, 2.22, 2.47, 2.77]}, "next_atom_beyond_those_A": 3.25, "Voronoi_volume_A3": 11.9, "from_the_nearest_Si_site_A": 0.23, "Bader_charge_e": -1.18, "moment_muB": 0.0}, "emptiest_Si_site_before_it_was_emptied": {"height_A": 0.01, "neighbours_A": {"Co": [2.25, 2.26, 2.31, 2.32], "Si": [2.42, 2.43, 2.67]}, "next_atom_beyond_those_A": 3.09, "Voronoi_volume_A3": 13.7}, "nearest_atom_to_that_site_now_A": 2.1, "B_to_that_A": 3.84, "over_the_lowest_form_eV": {"r²SCAN": 1.23}}, {"form": "E", "B": {"height_A": 0.07, "neighbours_A": {"Co": [1.94, 1.98, 2.02, 2.02]}, "next_atom_beyond_those_A": 2.69, "Voronoi_volume_A3": 11.7, "from_the_nearest_Si_site_A": 0.52, "Bader_charge_e": -0.19}, "emptiest_Si_site_before_it_was_emptied": {"height_A": 0.96, "neighbours_A": {"Co": [2.18], "Si": [2.39, 2.44, 2.46, 2.51, 2.67, 2.7]}, "next_atom_beyond_those_A": 3.3, "Voronoi_volume_A3": 15.0}, "nearest_atom_to_that_site_now_A": 2.14, "B_to_that_A": 3.2, "over_the_lowest_form_eV": {"r²SCAN": 1.42}}, {"form": "F", "B": {"height_A": 1.12, "neighbours_A": {"Co": [2.12], "Si": [2.14, 2.16, 2.2, 2.28, 2.63]}, "next_atom_beyond_those_A": 3.29, "Voronoi_volume_A3": 14.1, "from_the_nearest_Si_site_A": 0.32, "Bader_charge_e": -0.97}, "emptiest_Si_site_before_it_was_emptied": {"height_A": 1.95, "neighbours_A": {"Co": [2.29, 2.31, 2.38], "Si": [2.39, 2.55, 2.63, 2.64, 2.8, 2.82]}, "next_atom_beyond_those_A": 3.36, "Voronoi_volume_A3": 14.4}, "nearest_atom_to_that_site_now_A": 2.17, "B_to_that_A": 2.59, "over_the_lowest_form_eV": {"r²SCAN": 1.97}}, {"form": "G", "B": {"height_A": 1.22, "neighbours_A": {"Si": [2.16, 2.16, 2.17, 2.18, 2.22], "Co": [2.23]}, "next_atom_beyond_those_A": 3.35, "Voronoi_volume_A3": 12.1, "from_the_nearest_Si_site_A": 0.34, "Bader_charge_e": -1.52, "moment_muB": -0.0}, "emptiest_Si_site_before_it_was_emptied": {"height_A": 0.02, "neighbours_A": {"Co": [2.28, 2.31, 2.34, 2.34, 2.39]}, "next_atom_beyond_those_A": 2.67, "Voronoi_volume_A3": 13.3}, "nearest_atom_to_that_site_now_A": 2.24, "B_to_that_A": 2.81, "over_the_lowest_form_eV": {"r²SCAN": 2.19}}, {"form": "H", "B": {"height_A": 1.3, "neighbours_A": {"Co": [2.13, 2.19, 2.26], "Si": [2.22, 2.37, 2.38, 2.48, 2.55, 2.8]}, "next_atom_beyond_those_A": 3.42, "Voronoi_volume_A3": 11.6, "from_the_nearest_Si_site_A": 0.14, "Bader_charge_e": -0.38}, "emptiest_Si_site_before_it_was_emptied": {"height_A": 1.98, "neighbours_A": {"Co": [2.29, 2.31, 2.38, 2.5], "Si": [2.46, 2.59, 2.6, 2.61, 2.64, 2.69]}, "next_atom_beyond_those_A": 3.67, "Voronoi_volume_A3": 13.4}, "nearest_atom_to_that_site_now_A": 1.6, "B_to_that_A": 4.05, "host_atoms_well_off_their_sites": 1, "over_the_lowest_form_eV": {"r²SCAN": 2.2}}, {"form": "I", "B": {"height_A": 1.61, "neighbours_A": {"Co": [1.98, 2.05, 2.41], "Si": [2.19, 2.31, 2.31]}, "next_atom_beyond_those_A": 2.79, "Voronoi_volume_A3": 13.3, "from_the_nearest_Si_site_A": 0.45, "Bader_charge_e": -0.41}, "emptiest_Si_site_before_it_was_emptied": {"height_A": 1.17, "neighbours_A": {"Co": [2.21, 2.3, 2.38], "Si": [2.41, 2.56, 2.59, 2.6, 2.67, 2.79]}, "next_atom_beyond_those_A": 3.48, "Voronoi_volume_A3": 13.8}, "nearest_atom_to_that_site_now_A": 2.17, "B_to_that_A": 2.81, "over_the_lowest_form_eV": {"r²SCAN": 2.22}}], "main_hops": [{"hop": 1, "between_forms": ["G", "E"], "atoms_that_move_A": [["B", 3.3]], "B_at_the_top": {"height_A": 0.89, "neighbours_A": {"Co": [2.02, 2.05], "Si": [2.07, 2.21, 2.49]}, "next_atom_beyond_those_A": 2.81, "Voronoi_volume_A3": 13.0, "Bader_charge_e": -0.85, "moment_muB": -0.0}, "top_over_its_two_ends_eV": {"r²SCAN": [0.57, 1.34]}, "top_over_the_lowest_form_eV": {"r²SCAN": 2.76}}, {"hop": 2, "between_forms": ["one that isn't listed", "one that isn't listed"], "atoms_that_move_A": [["Si", 2.65], ["Si", 2.21]], "Si_at_the_top": {"height_A": 2.6, "neighbours_A": {"Co": [2.12, 2.14]}, "next_atom_beyond_those_A": 2.54, "Voronoi_volume_A3": 15.0, "Bader_charge_e": 0.8, "moment_muB": -0.0}, "top_over_the_lowest_form_eV": {"r²SCAN": 2.93}}, {"hop": 3, "between_forms": ["one that isn't listed", "one that isn't listed"], "atoms_that_move_A": [["Si", 2.54]], "Si_at_the_top": {"height_A": 1.48, "neighbours_A": {"B": [2.07], "Co": [2.2, 2.25]}, "next_atom_beyond_those_A": 2.73, "Voronoi_volume_A3": 16.5, "Bader_charge_e": 0.73, "moment_muB": -0.01}, "top_over_the_lowest_form_eV": {"r²SCAN": 3.02}}, {"hop": 4, "between_forms": ["D", "F"], "atoms_that_move_A": [["Si", 3.22]], "Si_at_the_top": {"height_A": 0.19, "neighbours_A": {"Co": [2.24, 2.45, 2.59], "Si": [2.44, 2.6, 2.62], "B": [2.78]}, "next_atom_beyond_those_A": 2.93, "Voronoi_volume_A3": 15.0, "Bader_charge_e": 0.35}, "top_over_its_two_ends_eV": {"r²SCAN": [1.87, 1.12]}, "top_over_the_lowest_form_eV": {"r²SCAN": 3.09}}, {"hop": 5, "between_forms": ["C", "B"], "atoms_that_move_A": [["B", 3.37]], "B_at_the_top": {"height_A": 0.95, "neighbours_A": {"Si": [1.98, 2.15, 2.46], "Co": [2.01, 2.04, 2.23]}, "next_atom_beyond_those_A": 2.96, "Voronoi_volume_A3": 11.5, "Bader_charge_e": -0.7}, "top_over_its_two_ends_eV": {"r²SCAN": [2.11, 2.26]}, "top_over_the_lowest_form_eV": {"r²SCAN": 3.11}}, {"hop": 6, "between_forms": ["H", "I"], "atoms_that_move_A": [["Si", 2.56], ["Si", 1.09]], "Si_at_the_top": {"height_A": 1.61, "neighbours_A": {"Co": [2.1, 2.15]}, "next_atom_beyond_those_A": 2.62, "Voronoi_volume_A3": 17.0, "Bader_charge_e": 0.64}, "top_over_its_two_ends_eV": {"r²SCAN": [1.0, 0.98]}, "top_over_the_lowest_form_eV": {"r²SCAN": 3.2}}], "lowest_route_along_[001]": {"hops_in_a_repeat": 22, "repeat_A": {"[001]": 10.63, "[1-30]": 0.0}, "highest_hop": 4, "migration_barrier_eV": {"r²SCAN": 3.09, "PBEsol": 2.71, "RPBE": 2.51}}, "lowest_route_along_[1-30]": {"hops_in_a_repeat": 16, "repeat_A": {"[001]": 0.0, "[1-30]": 8.41}, "highest_hop": 6, "migration_barrier_eV": {"r²SCAN": 3.2, "PBEsol": 2.85, "RPBE": 2.74}}}], "result": {"in the perfect crystal": {"migration_barrier_eV": {"r²SCAN": 1.41, "PBEsol": 1.5, "RPBE": 1.35}}, "along [001]": {"migration_barrier_eV": {"r²SCAN": 3.09, "PBEsol": 2.71, "RPBE": 2.51}}, "along [1-30]": {"migration_barrier_eV": {"r²SCAN": 3.2, "PBEsol": 2.85, "RPBE": 2.74}}, "segregation_energy_eV_negative_if_bound": {"r²SCAN": -2.71, "PBEsol": -2.39, "RPBE": -2.09}, "easiest_top_over_the_lowest_state_in_the_perfect_crystal_eV": {"r²SCAN": 0.38, "PBEsol": 0.32, "RPBE": 0.42}, "easiest_direction_less_the_perfect_crystal_eV": {"r²SCAN": 1.68, "PBEsol": 1.21, "RPBE": 1.16}, "agreement": "The methods agree on the sign. In r²SCAN, PBEsol and RPBE the migration barrier is higher along the boundary. They span 0.52 eV, or 31% of the largest.", "with_the_segregation_energy_counted": {"about": "That difference plus the segregation energy is the change in the activation energy of the flux that this defect carries, while it's dilute and in equilibrium with the perfect crystal. A strongly bound one soon fills its sites, and then gains less. Another defect may carry more.", "easiest_direction_less_the_perfect_crystal_eV": {"r²SCAN": -1.03, "PBEsol": -1.18, "RPBE": -0.93}, "agreement": "The methods agree on the sign. In r²SCAN, PBEsol and RPBE that flux has a lower activation energy along the boundary. They span 0.25 eV, or 21% of the largest."}, "log10_rates": {"about": "The common logarithm of (kT/h) exp(−E/kT), per second, with that migration barrier as E. The prefactor is assumed, and entropies and correlation are left out, so it may be off by a few powers of ten. It's for a defect that is already there.", "at_100_C": {"easiest direction": {"r²SCAN": -28.8, "PBEsol": -23.7, "RPBE": -21.0, "spread": 7.8}, "perfect crystal": {"r²SCAN": -6.2, "PBEsol": -7.4, "RPBE": -5.3, "spread": 2.1}}, "at_400_C": {"easiest direction": {"r²SCAN": -10.0, "PBEsol": -7.1, "RPBE": -5.6, "spread": 4.4}, "perfect crystal": {"r²SCAN": 2.6, "PBEsol": 1.9, "RPBE": 3.0, "spread": 1.1}}}}, "structures": {"of": "B in place of Si, with one Si vacancy, at the boundary, relaxed in r²SCAN", "cell_A": [[10.6311, 0.0, 0.0], [0.0, 8.4046, 0.0], [0.0, 0.0, 24.8159]], "boundary_at_z_A": 12.41, "symbols": "Co Co Co Co Co Co Co Co Co Co Si Si Si Si Si Si Si Si Si Si Si Si Si Si Si Si Si Si Si Si Co Co Co Co Co Co Co Co Co Co Co Co Co Co Co Co Co Co Co Co Co Co Co Co Co Co Co Co Co Co Co Co Co Co Co Co Co Co Co Co Co Co Co Co Co Co Co Co Si Si Si Si Si Si Si Si Si Si Si Si Si Si Si Si Si Si Si Si Si Si Si Si Si Si Si Si Si Si Si Si Si Si Si Si Si Si Si Si Si Si Si Si Si Si Si Si Si Si Si Si Si Si Si Si Si Si Si Si Si Si Si Si Si Si Si Si Si Si Si Si Si Si Si Si Si Si Si Si Si Si Si Si Si Si Si Si Si Si Si Si Si Si B", "lowest_form_A": [[2.72, 0.79, 0.03], [8.02, 0.85, 0.06], [5.47, 6.51, 1.22], [7.83, 4.4, 1.83], [2.63, 4.32, 1.97], [8.08, 4.06, 22.85], [5.45, 6.57, 23.54], [0.08, 6.29, 23.7], [10.61, 3.74, 24.37], [4.04, 4.79, 24.64], [3.66, 7.07, 0.01], [0.06, 6.96, 0.96], [9.3, 2.71, 1.14], [1.3, 2.67, 1.15], [3.94, 2.69, 1.15], [6.72, 2.5, 1.17], [1.42, 0.26, 1.95], [9.24, 0.24, 1.96], [4.04, 0.05, 1.97], [6.64, 0.03, 1.98], [1.36, 8.12, 22.98], [9.35, 8.11, 22.99], [9.25, 2.19, 23.51], [1.4, 2.17, 23.52], [6.73, 2.35, 23.58], [3.94, 2.54, 23.59], [6.38, 4.64, 24.62], [8.87, 5.31, 24.75], [1.8, 5.15, 24.79], [7.25, 7.15, 24.79], [5.31, 1.78, 2.72], [10.6, 1.85, 2.81], [2.66, 7.71, 3.64], [7.99, 7.72, 3.68], [10.59, 5.18, 4.46], [5.3, 5.14, 4.57], [7.94, 2.66, 5.34], [2.65, 2.63, 5.37], [10.61, 0.15, 6.16], [5.29, 0.15, 6.23], [2.65, 5.99, 7.01], [7.96, 6.04, 7.04], [-0.01, 3.53, 7.9], [5.28, 3.46, 7.95], [2.48, 0.87, 8.83], [7.98, 0.98, 8.82], [0.07, 7.15, 9.54], [5.28, 6.8, 9.64], [8.14, 4.45, 10.37], [2.55, 4.32, 10.45], [5.15, 1.78, 11.18], [10.61, 2.07, 11.43], [-0.1, 4.71, 12.03], [6.55, 3.62, 12.22], [7.98, 7.7, 12.45], [2.68, 7.62, 12.46], [5.14, 1.84, 13.57], [2.76, 3.99, 14.25], [8.03, 4.09, 14.34], [5.32, 6.63, 15.11], [0.03, 6.67, 15.16], [7.98, 0.73, 16.0], [2.66, 0.71, 16.04], [0.04, 3.24, 16.75], [5.34, 3.29, 16.96], [2.69, 5.77, 17.72], [7.98, 5.79, 17.72], [0.02, 8.29, 18.56], [5.34, 8.28, 18.58], [7.99, 2.41, 19.41], [2.66, 2.39, 19.41], [10.62, 4.88, 20.18], [5.32, 4.92, 20.34], [8.04, 7.48, 21.15], [2.67, 7.45, 21.16], [10.63, 1.38, 21.95], [5.32, 1.63, 22.03], [2.45, 4.04, 22.77], [9.26, 6.0, 2.79], [1.35, 5.99, 2.82], [3.98, 5.96, 2.88], [6.67, 6.0, 3.01], [9.23, 3.53, 3.62], [6.61, 3.48, 3.66], [1.34, 3.5, 3.67], [3.97, 3.46, 3.68], [1.31, 0.98, 4.49], [4.0, 0.98, 4.5], [6.61, 0.97, 4.52], [9.29, 1.01, 4.51], [1.31, 6.85, 5.31], [3.98, 6.86, 5.35], [9.29, 6.86, 5.36], [6.62, 6.88, 5.38], [1.3, 4.33, 6.17], [9.28, 4.34, 6.19], [3.98, 4.29, 6.22], [6.63, 4.32, 6.25], [9.27, 1.84, 7.05], [1.3, 1.82, 7.04], [3.92, 1.78, 7.11], [6.65, 1.82, 7.09], [1.34, 7.66, 7.74], [9.26, 7.74, 7.84], [3.96, 7.68, 7.9], [6.62, 7.7, 7.92], [9.36, 5.3, 8.68], [1.31, 5.23, 8.7], [6.66, 5.16, 8.71], [3.93, 5.14, 8.72], [9.31, 2.68, 9.59], [3.86, 2.63, 9.54], [1.27, 2.65, 9.6], [6.66, 2.76, 9.69], [3.88, 0.07, 10.43], [6.6, 0.09, 10.38], [9.29, 0.32, 10.65], [1.31, 0.31, 10.81], [1.36, 6.19, 11.11], [9.25, 6.28, 11.08], [3.9, 6.0, 11.19], [6.68, 5.94, 11.18], [4.12, 3.66, 12.23], [1.62, 3.32, 12.42], [8.79, 3.26, 12.31], [7.0, 1.37, 12.42], [1.33, 5.75, 13.55], [9.28, 5.87, 13.55], [6.7, 5.74, 13.55], [3.92, 5.87, 13.58], [9.31, 8.33, 14.32], [1.37, 8.33, 14.31], [6.6, 8.35, 14.37], [3.98, 8.37, 14.35], [1.38, 2.38, 15.14], [9.28, 2.41, 15.17], [6.63, 2.47, 15.24], [3.99, 2.43, 15.38], [1.39, 4.94, 16.0], [4.01, 4.93, 16.05], [9.31, 4.96, 16.03], [6.66, 4.95, 16.06], [9.31, 7.46, 16.87], [6.64, 7.46, 16.87], [4.02, 7.45, 16.89], [1.35, 7.44, 16.89], [9.32, 1.58, 17.69], [6.66, 1.57, 17.72], [1.34, 1.56, 17.71], [4.0, 1.56, 17.75], [9.32, 4.06, 18.49], [1.34, 4.07, 18.51], [6.67, 4.12, 18.61], [3.99, 4.1, 18.62], [1.35, 6.6, 19.41], [9.32, 6.61, 19.4], [6.67, 6.61, 19.45], [4.0, 6.6, 19.45], [9.31, 0.72, 20.21], [1.36, 0.68, 20.24], [6.65, 0.74, 20.27], [4.01, 0.73, 20.29], [1.28, 3.17, 21.06], [9.33, 3.19, 21.08], [3.93, 3.25, 21.1], [6.7, 3.25, 21.11], [1.32, 5.75, 21.83], [6.75, 5.72, 21.89], [9.34, 5.73, 21.9], [3.95, 5.67, 22.06], [6.66, 8.32, 22.74], [4.03, 8.32, 22.78], [4.0, 0.74, 12.4]], "top_of_the_easiest_route_A": [[2.72, 0.79, 0.03], [8.02, 0.85, 0.06], [5.47, 6.51, 1.22], [7.83, 4.4, 1.83], [2.63, 4.32, 1.97], [8.08, 4.06, 22.85], [5.45, 6.57, 23.54], [0.08, 6.29, 23.7], [10.61, 3.74, 24.37], [4.04, 4.79, 24.64], [3.66, 7.07, 0.01], [0.06, 6.96, 0.96], [9.3, 2.71, 1.14], [1.3, 2.67, 1.15], [3.94, 2.69, 1.15], [6.72, 2.5, 1.17], [1.42, 0.26, 1.95], [9.24, 0.24, 1.96], [4.04, 0.05, 1.97], [6.64, 0.03, 1.98], [1.36, 8.12, 22.98], [9.35, 8.11, 22.99], [9.25, 2.19, 23.51], [1.4, 2.17, 23.52], [6.73, 2.35, 23.58], [3.94, 2.54, 23.59], [6.38, 4.64, 24.62], [8.87, 5.31, 24.75], [1.8, 5.15, 24.79], [7.25, 7.15, 24.79], [5.31, 1.77, 2.73], [10.6, 1.85, 2.81], [2.64, 7.7, 3.64], [7.98, 7.71, 3.68], [10.58, 5.16, 4.48], [5.28, 5.13, 4.58], [7.93, 2.64, 5.35], [2.62, 2.62, 5.36], [10.6, 0.12, 6.18], [5.25, 0.12, 6.22], [2.61, 5.97, 7.07], [7.93, 6.0, 7.03], [-0.04, 3.47, 7.94], [5.23, 3.44, 7.94], [2.49, 0.9, 8.83], [7.93, 0.91, 8.79], [-0.01, 6.94, 9.58], [5.22, 6.76, 9.62], [7.95, 4.36, 10.28], [2.54, 4.2, 10.59], [5.18, 1.83, 11.19], [10.31, 1.88, 11.61], [0.23, 4.58, 12.38], [6.66, 3.41, 12.4], [7.82, 7.51, 12.28], [2.62, 7.53, 12.42], [5.24, 1.78, 13.59], [2.62, 4.18, 14.23], [8.2, 4.22, 14.33], [5.36, 6.63, 15.11], [0.0, 6.84, 15.25], [8.1, 0.75, 15.87], [2.68, 0.79, 16.02], [0.08, 3.35, 16.86], [5.39, 3.3, 16.79], [2.73, 5.82, 17.71], [7.98, 5.82, 17.75], [0.05, 8.34, 18.59], [5.4, 8.34, 18.53], [7.99, 2.41, 19.35], [2.72, 2.42, 19.4], [10.64, 4.91, 20.2], [5.34, 4.92, 20.29], [8.04, 7.5, 21.14], [2.7, 7.48, 21.15], [10.63, 1.38, 21.95], [5.33, 1.64, 22.02], [2.47, 4.05, 22.76], [9.25, 5.99, 2.8], [1.33, 5.97, 2.84], [3.97, 5.96, 2.88], [6.66, 5.99, 3.02], [9.22, 3.51, 3.63], [6.6, 3.47, 3.67], [1.33, 3.5, 3.67], [3.96, 3.45, 3.69], [1.29, 0.96, 4.5], [3.98, 0.97, 4.5], [6.59, 0.95, 4.53], [9.29, 0.99, 4.52], [1.3, 6.83, 5.35], [3.93, 6.83, 5.37], [9.28, 6.84, 5.36], [6.61, 6.86, 5.38], [1.27, 4.3, 6.2], [9.27, 4.31, 6.2], [3.94, 4.29, 6.23], [6.59, 4.29, 6.24], [9.25, 1.79, 7.07], [1.28, 1.79, 7.06], [3.88, 1.76, 7.1], [6.6, 1.78, 7.08], [1.27, 7.65, 7.84], [9.25, 7.69, 7.87], [3.91, 7.67, 7.9], [6.57, 7.66, 7.93], [9.29, 5.2, 8.69], [1.29, 5.13, 8.76], [6.58, 5.15, 8.65], [3.87, 5.08, 8.76], [9.25, 2.6, 9.6], [3.86, 2.61, 9.55], [1.17, 2.58, 9.73], [6.61, 2.64, 9.65], [3.92, 0.06, 10.4], [6.55, 0.09, 10.45], [9.21, 0.1, 10.53], [1.21, 0.19, 10.7], [1.32, 6.08, 11.15], [9.28, 6.0, 11.13], [3.88, 5.98, 11.19], [6.6, 5.86, 11.16], [4.25, 3.75, 12.38], [1.64, 2.78, 12.5], [3.39, 1.2, 12.43], [8.86, 3.59, 12.16], [1.34, 6.02, 13.66], [9.31, 6.08, 13.62], [6.72, 5.72, 13.54], [3.92, 5.94, 13.59], [8.14, 9.7, 12.6], [1.34, 8.44, 14.26], [6.63, 8.38, 14.26], [4.04, 8.38, 14.39], [1.38, 2.51, 15.19], [9.45, 2.47, 15.13], [6.79, 2.54, 15.06], [3.95, 2.52, 15.24], [1.35, 5.06, 16.04], [4.01, 4.97, 16.02], [9.36, 5.05, 16.06], [6.74, 4.99, 16.02], [9.3, 7.5, 16.95], [6.7, 7.5, 16.8], [4.05, 7.51, 16.87], [1.41, 7.53, 16.92], [9.37, 1.62, 17.65], [6.74, 1.59, 17.59], [1.36, 1.62, 17.72], [4.05, 1.62, 17.7], [9.31, 4.11, 18.53], [1.41, 4.13, 18.55], [6.66, 4.12, 18.55], [4.05, 4.11, 18.54], [1.38, 6.63, 19.41], [9.34, 6.64, 19.41], [6.68, 6.64, 19.44], [4.04, 6.65, 19.44], [9.31, 0.75, 20.2], [1.41, 0.73, 20.24], [6.67, 0.76, 20.26], [4.06, 0.75, 20.26], [1.31, 3.18, 21.04], [9.34, 3.2, 21.06], [3.96, 3.28, 21.09], [6.71, 3.26, 21.08], [1.35, 5.78, 21.84], [6.74, 5.73, 21.88], [9.34, 5.74, 21.9], [3.98, 5.68, 22.03], [6.66, 8.32, 22.74], [4.04, 8.33, 22.78], [10.7, 1.57, 13.66]]}, "run_times": ["search for forms and paths on the learned potential PET-MAD (173 atoms): 9,860 s on 16 vCPUs (Intel Xeon).", "r²SCAN relaxations of forms, paths and saddles in the DFT code, 17 runs (173 atoms): 14 to 237 s each on one H100.", "force constants on the learned potential PET-MAD, from which DFT's optimiser starts, 14 runs (173 atoms): 52 to 418 s each on 8 vCPUs (AMD EPYC, Intel Xeon).", "search for forms and paths on the learned potential PET-MAD, 15 runs (95 to 173 atoms): 3 to 2,653 s each on 8 vCPUs (AMD EPYC, Intel Xeon).", "r²SCAN single point, with a search for lower electronic states, in the DFT code, 17 runs (173 to 324 atoms): 46 to 99 s each on one H100.", "PBEsol stresses of the perfect crystal, for its lattice, in the DFT code (3 atoms): 6 s on 16 vCPUs (AMD EPYC).", "PBEsol single point, with a search for lower electronic states, in the DFT code, 3 runs (173 atoms): 20 to 25 s each on one H100.", "RPBE stresses of the perfect crystal, for its lattice, in the DFT code (3 atoms): 6 s on 16 vCPUs (AMD EPYC).", "RPBE single point, with a search for lower electronic states, in the DFT code, 3 runs (173 atoms): 24 to 28 s each on one H100.", "r²SCAN single point, with a search for lower electronic states, in the DFT code (174 atoms): 42 s on one H200.", "PBEsol single point, with a search for lower electronic states, in the DFT code (174 atoms): 25 s on one H200.", "RPBE single point, with a search for lower electronic states, in the DFT code (174 atoms): 19 s on one H200.", "r²SCAN relaxations of forms, paths and saddles in the DFT code, 8 runs (95 atoms): 100 to 1,308 s each on 8 vCPUs (AMD EPYC, AMD EPYC 9755).", "r²SCAN single point, with a search for lower electronic states, in the DFT code, 6 runs (95 to 96 atoms): 326 to 734 s each on 8 vCPUs (AMD EPYC, AMD EPYC 9755, Intel Xeon).", "PBEsol single point, with a search for lower electronic states, in the DFT code, 4 runs (95 to 96 atoms): 149 to 227 s each on 8 vCPUs (AMD EPYC, AMD EPYC 9755).", "RPBE single point, with a search for lower electronic states, in the DFT code, 4 runs (95 to 96 atoms): 137 to 272 s each on 8 vCPUs (AMD EPYC, AMD EPYC 9755).", "r²SCAN relaxation (95 atoms): 89 s on 8 vCPUs (AMD EPYC 9755).", "r²SCAN relaxation (323 atoms): 15 s on one H100."]}